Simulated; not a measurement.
{"formula": "PdP3O9", "space_group": "P-1", "property": "phonon spectrum", "method": {"name": "harmonic phonons by finite displacements in r²SCAN", "program": "The DFT code for the forces and phonopy 4.13 for the interpolation, with our own scripts for the force constants and sums", "known_error": "In our tests of r²SCAN on magnetic insulators, mostly with a U, the highest optical frequency at Γ, without any longitudinal shift, was typically 1% from the measured one and at worst 35% (17 crystals), and the entropy, which lacks the spins' part, up to 22% too low (4)."}, "notes": ["The force constants are from frozen waves at 8 distinct wavevectors, on a superlattice that is at least 10 Å across.", "The LO–TO splitting is from Born charges and ε∞ found by perturbation theory with PBEsol+U, on the crystal as relaxed in PBEsol+U, with a U of 3.5 eV on Pd, so the longitudinal modes and the highest frequency are less sure than the rest.", "The optical frequencies at Γ are without the shift of the longitudinal modes.", "The sums over the modes are given whether or not the crystal survives to each temperature, and leave out anharmonicity, thermal expansion and the spins' part.", "An instability between the calculated wavevectors could be missed, as could a weak one to a uniform strain.", "The Debye temperature is that of a Debye spectrum with the same mean frequency, and can lie far from the usual one, which rests on the sound waves.", "Wavevectors q are in the reciprocal axes of the conventional cell.", "The remaining notes are on the crystal's structure and ground state.", "r²SCAN can choose the wrong magnetic order, or give one to a crystal that really has none."], "caution": "Some of these results are doubtful; see the notes after them.", "structure": {"cell": {"a": 5.101, "b": 6.981, "c": 10.373, "alpha": 100.08, "beta": 92.05, "gamma": 91.64}, "sites": [["Pd", "1a", 0, 0, 0], ["Pd", "1g", 0, 0.5, 0.5], ["P", "2i", 0.2518, 0.3091, 0.2321], ["P", "2i", 0.4563, 0.0499, 0.8212], ["P", "2i", 0.4811, 0.33, 0.637], ["O", "2i", 0.1022, 0.2686, 0.1024], ["O", "2i", 0.1035, 0.2916, 0.3525], ["O", "2i", 0.1659, 0.0711, 0.842], ["O", "2i", 0.1902, 0.3652, 0.6297], ["O", "2i", 0.3566, 0.865, 0.0696], ["O", "2i", 0.365, 0.6779, 0.4821], ["O", "2i", 0.3872, 0.5176, 0.2419], ["O", "2i", 0.4895, 0.8672, 0.3092], ["O", "2i", 0.4984, 0.1746, 0.2295]], "relaxed_in": "r²SCAN", "starting_structure": "a guess, made by putting other elements into another crystal's structure, and relaxing or resizing it with learned potentials"}, "values": {"has_imaginary_modes": false, "highest_frequency_cm-1": 1275, "optical_frequencies_at_gamma_cm-1": [71, 100, 113, 119, 122, 127, 136, 153, 162, 170, 173, 174, 183, 192, 196, 219, 226, 245, 246, 260, 269, 281, 286, 291, 316, 326, 326, 344, 365, 372, 377, 392, 400, 416, 426, 456, 463, 481, 483, 491, 495, 511, 512, 521, 531, 550, 566, 587, 589, 590, 621, 674, 675, 744, 745, 766, 771, 924, 924, 989, 996, 1008, 1030, 1068, 1073, 1090, 1093, 1099, 1130, 1131, 1173, 1193, 1200, 1214, 1240], "highest_longitudinal_frequency_at_gamma_cm-1": 1265, "frequencies_at_zone_boundary_cm-1": {"q = (0, 1/2, 1/2)": [30, 50, 60, 82, 89, 102, 118, 139, 145, 150, 162, 168, 178, 184, 185, 192, 198, 205, 217, 217, 229, 243, 256, 266, 273, 286, 302, 304, 307, 342, 348, 359, 361, 381, 392, 396, 418, 438, 438, 453, 472, 483, 487, 513, 514, 521, 538, 547, 559, 569, 571, 585, 601, 623, 700, 704, 709, 716, 782, 785, 963, 968, 977, 992, 1001, 1051, 1078, 1090, 1098, 1104, 1111, 1129, 1134, 1182, 1185, 1208, 1218, 1224], "q = (0, 0, 1/2)": [44, 51, 61, 63, 80, 81, 111, 122, 144, 150, 151, 155, 160, 174, 180, 180, 188, 191, 221, 234, 243, 257, 260, 266, 277, 289, 302, 307, 333, 335, 348, 356, 370, 372, 393, 400, 419, 422, 457, 468, 480, 486, 498, 502, 502, 507, 530, 537, 550, 556, 590, 594, 612, 615, 674, 675, 744, 747, 769, 770, 924, 925, 992, 997, 1036, 1040, 1070, 1071, 1091, 1093, 1111, 1116, 1177, 1182, 1208, 1209, 1238, 1241], "q = (1/2, 1/2, 0)": [52, 64, 81, 87, 114, 128, 129, 133, 157, 162, 168, 179, 179, 188, 190, 197, 203, 211, 217, 220, 227, 235, 247, 252, 273, 274, 291, 301, 327, 331, 346, 360, 364, 367, 382, 391, 418, 428, 449, 450, 462, 477, 504, 510, 518, 527, 529, 540, 554, 555, 566, 571, 623, 623, 700, 701, 718, 720, 782, 785, 962, 963, 968, 970, 1022, 1027, 1076, 1080, 1094, 1096, 1107, 1110, 1140, 1148, 1185, 1188, 1264, 1264], "q = (1/2, 0, 1/2)": [54, 58, 92, 97, 101, 105, 115, 125, 126, 141, 154, 158, 179, 179, 188, 189, 194, 205, 223, 224, 240, 244, 252, 255, 270, 275, 299, 321, 335, 341, 344, 357, 366, 367, 383, 398, 421, 425, 445, 460, 483, 485, 498, 505, 512, 517, 524, 529, 550, 550, 581, 586, 617, 623, 676, 679, 748, 749, 766, 769, 924, 924, 999, 1004, 1037, 1041, 1070, 1071, 1086, 1088, 1103, 1111, 1141, 1149, 1183, 1186, 1270, 1271], "q = (0, 1/2, 0)": [54, 61, 68, 71, 85, 109, 117, 138, 139, 144, 166, 169, 172, 182, 187, 191, 193, 211, 215, 230, 230, 244, 248, 260, 281, 286, 296, 296, 326, 330, 348, 354, 375, 379, 393, 395, 426, 432, 438, 446, 473, 478, 498, 500, 519, 520, 542, 545, 557, 563, 580, 583, 612, 616, 700, 702, 714, 715, 782, 785, 962, 964, 988, 992, 1025, 1026, 1075, 1076, 1092, 1100, 1110, 1116, 1179, 1180, 1193, 1194, 1219, 1221], "q = (1/2, 1/2, 1/2)": [55, 81, 90, 98, 106, 126, 130, 141, 149, 151, 153, 172, 177, 179, 197, 200, 206, 206, 210, 223, 228, 243, 249, 265, 266, 280, 291, 310, 319, 336, 344, 351, 365, 369, 382, 400, 406, 437, 438, 451, 458, 481, 503, 511, 518, 527, 530, 536, 548, 553, 571, 584, 606, 632, 699, 705, 717, 718, 784, 784, 962, 963, 970, 971, 999, 1048, 1076, 1090, 1095, 1096, 1100, 1111, 1132, 1149, 1182, 1191, 1258, 1269], "q = (1/2, 0, 0)": [76, 85, 87, 92, 99, 110, 111, 119, 124, 132, 146, 166, 166, 179, 180, 184, 203, 216, 221, 224, 237, 242, 243, 263, 274, 286, 304, 313, 331, 340, 356, 359, 360, 369, 373, 408, 411, 430, 441, 465, 470, 488, 496, 508, 510, 520, 526, 533, 542, 558, 575, 599, 601, 629, 673, 682, 746, 751, 765, 769, 924, 924, 1000, 1011, 1018, 1049, 1070, 1070, 1086, 1090, 1114, 1117, 1131, 1145, 1183, 1187, 1265, 1275]}, "dispersion_cm-1": {"(ζ, 0, 0)": {"ζ = 0": [0, 0, 0, 71, 100, 113, 119, 122, 127, 136, 153, 162, 170, 173, 174, 183, 194, 196, 219, 226, 245, 246, 260, 273, 284, 291, 298, 316, 326, 326, 345, 365, 376, 380, 392, 401, 416, 427, 456, 463, 481, 485, 491, 495, 511, 521, 522, 533, 550, 569, 587, 589, 590, 623, 674, 675, 744, 745, 767, 771, 924, 924, 989, 999, 1030, 1045, 1068, 1073, 1090, 1093, 1113, 1130, 1131, 1173, 1200, 1214, 1240, 1265], "ζ = 1/4*": [42, 51, 68, 88, 96, 103, 114, 123, 128, 139, 147, 158, 159, 174, 184, 193, 199, 208, 212, 222, 228, 250, 262, 266, 272, 294, 303, 316, 326, 341, 345, 359, 366, 373, 388, 404, 414, 426, 451, 461, 478, 485, 495, 503, 511, 516, 526, 538, 544, 562, 582, 595, 598, 625, 673, 679, 745, 749, 764, 772, 922, 926, 998, 1007, 1018, 1047, 1068, 1071, 1086, 1093, 1111, 1124, 1133, 1154, 1199, 1203, 1250, 1270], "ζ = 1/2": [76, 85, 87, 92, 99, 110, 111, 119, 124, 132, 146, 166, 166, 179, 180, 184, 203, 216, 221, 224, 237, 242, 243, 263, 274, 286, 304, 313, 331, 340, 356, 359, 360, 369, 373, 408, 411, 430, 441, 465, 470, 488, 496, 508, 510, 520, 526, 533, 542, 558, 575, 599, 601, 629, 673, 682, 746, 751, 765, 769, 924, 924, 1000, 1011, 1018, 1049, 1070, 1070, 1086, 1090, 1114, 1117, 1131, 1145, 1183, 1187, 1265, 1275]}, "(0, ζ, 0)": {"ζ = 0": [0, 0, 0, 71, 100, 113, 119, 122, 127, 136, 153, 162, 170, 173, 175, 183, 193, 196, 219, 226, 245, 246, 260, 270, 281, 286, 291, 316, 326, 326, 346, 365, 373, 377, 392, 400, 416, 429, 456, 476, 481, 484, 491, 495, 511, 512, 521, 535, 550, 586, 589, 590, 597, 622, 674, 678, 744, 745, 768, 771, 924, 989, 990, 1008, 1027, 1030, 1068, 1074, 1090, 1093, 1100, 1130, 1167, 1173, 1198, 1200, 1214, 1240], "ζ = 1/4*": [29, 39, 47, 86, 90, 108, 126, 132, 134, 150, 153, 161, 169, 173, 181, 183, 192, 205, 211, 220, 236, 253, 261, 271, 281, 288, 292, 299, 325, 331, 353, 359, 368, 379, 393, 398, 422, 426, 451, 461, 473, 482, 497, 499, 510, 521, 529, 542, 553, 572, 585, 591, 604, 620, 683, 687, 728, 737, 775, 780, 938, 981, 988, 1001, 1026, 1028, 1070, 1077, 1092, 1097, 1101, 1125, 1174, 1175, 1194, 1199, 1215, 1232], "ζ = 1/2": [54, 61, 68, 71, 85, 109, 117, 138, 139, 144, 166, 169, 172, 182, 187, 191, 193, 211, 215, 230, 230, 244, 248, 260, 281, 286, 296, 296, 326, 330, 348, 354, 375, 379, 393, 395, 426, 432, 438, 446, 473, 478, 498, 500, 519, 520, 542, 545, 557, 563, 580, 583, 612, 616, 700, 702, 714, 715, 782, 785, 962, 964, 988, 992, 1025, 1026, 1075, 1076, 1092, 1100, 1110, 1116, 1179, 1180, 1193, 1194, 1219, 1221]}, "(0, 0, ζ)": {"ζ = 0": [0, 0, 0, 71, 101, 113, 119, 122, 127, 136, 153, 162, 171, 173, 174, 183, 192, 196, 219, 228, 245, 246, 260, 270, 281, 291, 291, 316, 326, 327, 345, 365, 373, 377, 392, 401, 416, 427, 456, 468, 481, 485, 491, 495, 511, 514, 521, 532, 551, 567, 589, 590, 604, 621, 674, 675, 745, 746, 768, 771, 924, 924, 989, 1004, 1030, 1042, 1068, 1074, 1092, 1093, 1100, 1130, 1166, 1193, 1200, 1214, 1232, 1240], "ζ = 1/4*": [27, 29, 39, 70, 85, 109, 115, 120, 134, 143, 151, 162, 166, 173, 174, 181, 190, 203, 209, 237, 241, 250, 262, 269, 277, 290, 296, 313, 329, 333, 343, 366, 367, 376, 392, 400, 417, 424, 457, 468, 480, 486, 494, 497, 506, 513, 522, 539, 547, 562, 590, 593, 607, 619, 674, 675, 745, 747, 768, 771, 924, 925, 990, 1001, 1033, 1041, 1068, 1073, 1091, 1093, 1104, 1124, 1171, 1188, 1204, 1212, 1235, 1241], "ζ = 1/2": [44, 51, 61, 63, 80, 81, 111, 122, 144, 150, 151, 155, 160, 174, 180, 180, 188, 191, 221, 234, 243, 257, 260, 266, 277, 289, 302, 307, 333, 335, 348, 356, 370, 372, 393, 400, 419, 422, 457, 468, 480, 486, 498, 502, 502, 507, 530, 537, 550, 556, 590, 594, 612, 615, 674, 675, 744, 747, 769, 770, 924, 925, 992, 997, 1036, 1040, 1070, 1071, 1091, 1093, 1111, 1116, 1177, 1182, 1208, 1209, 1238, 1241]}}, "density_of_states": {"bin_width_cm-1": 100, "percent_of_modes": [6, 15, 13, 12, 9, 12, 5, 5, 0, 5, 8, 7, 4]}, "mean_frequency_cm-1": 530, "mean_frequency_by_element_cm-1": {"Pd": 217, "P": 626, "O": 533}, "debye_temperature_of_the_mean_frequency_K": 1016, "widest_gap_cm-1": 134, "branch_groups": [{"branches": 54, "range_cm-1": [0, 632], "kinetic_energy_percent": {"O": 71, "P": 18, "Pd": 11}}, {"branches": 4, "range_cm-1": [673, 751], "kinetic_energy_percent": {"O": 54, "P": 46}}, {"branches": 2, "range_cm-1": [763, 788], "kinetic_energy_percent": {"P": 69, "O": 30}}, {"branches": 18, "range_cm-1": [922, 1275], "kinetic_energy_percent": {"O": 71, "P": 29}}], "zero_point_energy_meV_per_atom": 98.5, "vibrational_free_energy_meV_per_atom": {"50 K": 98, "100 K": 97, "200 K": 90, "298 K": 77, "600 K": 8, "1000 K": -134}, "vibrational_entropy_J_per_K_mol_atoms": {"50 K": 1.1, "100 K": 3.8, "200 K": 9.8, "298 K": 15.2, "600 K": 28.2, "1000 K": 39.6}, "isochoric_heat_capacity_J_per_K_mol_atoms": {"50 K": 2.2, "100 K": 5.9, "200 K": 11.7, "298 K": 15.4, "600 K": 21.1, "1000 K": 23.3}, "isochoric_specific_heat_at_298_K_J_per_g_K": 0.585, "mean_on_site_force_constant_N_per_m": {"Pd": 421, "P": 972, "O": 383}, "rms_displacement_along_one_axis_at_298_K_Å": null, "rms_displacement_along_one_axis_at_0_K_Å": null, "rms_displacement_by_axis_at_298_K_Å": null}, "ground_state": {"method": "r²SCAN", "program": "dft", "energy_above_hull_meV_per_atom": 0, "magnetic_order": "ferromagnetic", "kind_of_order_is_decided_in_this_method": false}, "notes_on_the_results": {"notes": ["No mode is imaginary at the wavevectors that were calculated. Between them the interpolation dips to 10i cm⁻¹ in a few modes, which is probably its own error. Calculated directly at q = (0, 1/8, −1/8), where it gave 4i, the lowest mode is 17 cm⁻¹.", "The zone's boundary is listed only where a wave doubles the cell. The softest mode there has 43% of its kinetic energy on O, 38% on Pd and 19% on P.", "The displacements are unsettled and may be far off, and the sums at 50 to 200 K are less sure than the rest, since they rest on the longest waves, which the interpolation makes too soft.", "The forces are those of its calculated ferromagnetic order at 0 K.", "The dispersion's lines are in the reciprocal axes of the conventional cell, and run from Γ up to the wave that doubles the primitive cell. A point with * is interpolated, which is least sure for the lowest branches, and can make a real mode imaginary. At ζ = 0 the longitudinal modes have their shift for that direction. Here the interpolation may well make the lowest modes too soft.", "The remaining notes are on the crystal's structure and ground state.", "The magnetic order is undecided, since the lowest states are too close to rank with confidence.", "Without a U, the gap in r²SCAN of a compound with moments on an open d shell can be several times too narrow."]}, "run_times": {"this_property": ["r²SCAN single point, 392 runs (spin-polarised): from 28 s (26 atoms, 96 k-points) to 12 min (208 atoms, 18 k-points) on 16 vCPUs, summing to 11 h.", "r²SCAN single point, 17 runs (208 atoms, 18 k-points, spin-polarised): 3.6 to 8.4 min each on 32 vCPUs (AMD EPYC), summing to 87 min.", "PBEsol+U single point, 3 runs (26 atoms, spin-polarised): from 9 s (30 k-points) to 23 s (120 k-points) on 16 vCPUs (AMD EPYC), summing to 42 s.", "PBEsol+U search for the lowest filling of the orbitals (26 atoms, 8 k-points, spin-polarised, light settings): 62 s on 4 vCPUs (AMD EPYC).", "PBEsol+U relaxation (26 atoms, 30 k-points, spin-polarised, 8 steps): 19 s on 16 vCPUs (AMD EPYC).", "PBEsol+U single point with band energies, 2 runs (26 atoms, 120 k-points, spin-polarised): 38 s (bands at 38 k-points) and 45 s (bands at 114 k-points) on 16 vCPUs (AMD EPYC).", "PBEsol+U DFPT permittivity and Born charges with their ground state (26 atoms, 72 k-points, further k-points of its own for the field's response, spin-polarised): 1.8 min on 16 vCPUs (AMD EPYC).", "phonopy, phonon spectrum and thermal properties from given force constants (26 atoms): 47 s on 4 vCPUs (Intel Xeon).", "phonopy, phonon density of states from given force constants (26 atoms): 12 s on 4 vCPUs (Intel Xeon).", "phonopy, phonon dispersion from given force constants (26 atoms): 2 s on 4 vCPUs (Intel Xeon).", "Together these used 220 vCPU-hours."]}}